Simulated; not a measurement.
{"subject": "Diffusion of Au along the Σ9 (221)[1-10] symmetric tilt boundary of Cu (fcc)", "series": ["Solutes and the host's own atoms diffusing along the Σ9 (221)[1-10] symmetric tilt boundary of Cu (fcc), in which the moving element changes", "Diffusion of Au along grain boundaries of Cu (fcc), in which the boundary changes", "Diffusion of Au along the Σ9 (221)[1-10] symmetric tilt boundary of metals, in which the host changes"], "method": "Plane-wave PAW r²SCAN, at a cutoff of 450 eV, with no spin–orbit coupling, zero-point energy, tunnelling or entropy. The periodic cell has 160 sites and one defect, 9.1 Å from its images. Its size is fixed, as are the atoms at its second boundary, 12.2 Å away. The perfect crystal's cell has 108 sites, and meshes that are about as dense. A learned potential proposed the defect's forms and the hops between them, some of several atoms at once, within about 4.5 Å of the boundary. An optimiser of ours then relaxed on r²SCAN's forces the forms that might be lowest, and the forms and saddles of the lowest routes, aiming at 0.03 eV/Å, on 5 k-points and with a Gaussian smearing of 0.25 eV. Those runs had no spin. It passed by those of the host's hops that the potential, corrected by the case's DFT results, put about 0.3 eV or more under their route's top. Each relaxed hop was traced from end to end, in steps that move no atom by more than about 1 Å, so a short one may have no points but its ends and its top. No frequencies were calculated. Each energy is a single point on 31 k-points, with a search for lower electronic states, extrapolated from a smearing of 0.15 eV. There the program solves a few k-points and interpolates to the rest, and the search's trials take a coarser mesh. The other methods are such single points on r²SCAN's deciding structures, on 31 k-points, scaled to their own volume of Cu: PBEsol (360 eV, lengths × 0.9964) and RPBE (360 eV, lengths × 1.0269). Lengths, charges and moments are r²SCAN's. A route is a chain of hops that carries Au on without end, at least partly along the named direction, and its migration barrier is its highest point over that defect's lowest form. A guest and its vacancy or extra atom travel together, within about half the cell's width, so routes on which they part are left out. Each activation energy counts from the lowest state in its own cell, so where the boundary binds the mover it can have a higher one than the crystal and still carry more. An activation energy adds the cost of forming that defect from the lowest state of Au in the same cell, with the host's atoms taken from or given to the perfect crystal.", "known_errors": "In random cases without a gap, a second search, twice as hard and on another potential, changed the easiest direction's value by 0.03 eV on average (2% of the mean value), and by over 0.1 eV in 4 of 32, and the other direction's by 0.02 eV on average (1% of the mean value), and by over 0.1 eV in 3 of 32. In tests, mostly of metals' grain boundaries, a new search in a cell of about twice the area changed the easiest direction's value by 0.15 eV on average (8% of the mean value), and by over 0.1 eV in 7 of 12, and the other direction's by 0.13 eV on average (6% of the mean value), and by over 0.1 eV in 3 of 11. One ordered boundary or interface at 0 K isn't a real one, which is more disordered and has many routes.", "lab_check": "This sort missed its lab check, of activation energies in metals. Differences between guests in one metal were off by 0.41 eV, or 148% of their measured size. Differences between metals' self-diffusion were off by 0.50 eV, or 54% of their measured size. Most guests' measurements are of the triple product, which includes segregation, and were compared with the route's top over the guest in the perfect crystal. The median of three of our higher-energy boundaries stood for a polycrystal. Each was taken in its easiest direction, though a real polycrystal needs the harder ones too.", "clean_boundary": {"method": "r²SCAN", "crystal": "fcc", "sigma": 9, "disorientation_deg": 38.94, "energy_J_m2": 0.876, "excess_volume_A": 0.25, "work_of_separation_J_m2": 2.66, "roomiest_hole_radius_A": 1.96, "roomiest_hole_radius_in_the_bulk_A": 1.79, "repeat_in_coincidence_cells": 1, "found_by": "A search of 1,177 trials on interatomic potentials, ranked by the learned PET-MAD, varied the grains' slide, the boundary's number of atoms and its repeat, at the crystal's composition. r²SCAN relaxed the lowest candidates, and this is the lowest of those that ended soundly, or the simplest that ties with it."}, "doubts": ["Some of these results are doubtful; see the notes after them."], "in_the_perfect_crystal": [{"defect": "Au on a site", "searched": {"PET-MAD": {"starts": 5, "forms": 1}, "r²SCAN": {"forms": 1}}, "forms": [{"form": "A", "Au": {"neighbours_A": {"Cu": [2.59, 2.59, 2.6, 2.6, 2.6, 2.6, 2.6, 2.6, 2.6, 2.6, 2.6, 2.6]}, "next_atom_beyond_those_A": 3.58, "Voronoi_volume_A3": 12.4, "from_the_nearest_Cu_site_A": 0.0, "Bader_charge_e": -0.59}, "over_the_lowest_form_eV": {"r²SCAN": 0.0}}], "lowest_form_over_the_lowest_state_of_Au_here_eV": {"r²SCAN": 0.0, "PBEsol": 0.0, "RPBE": 0.0}}, {"defect": "Au in place of Cu, with one Cu vacancy", "searched": {"PET-MAD": {"starts": 20, "forms": 8, "paths": 19}, "r²SCAN": {"forms": 2, "paths": 2, "further_tops_looked_at": 3}}, "forms": [{"form": "A", "Au": {"neighbours_A": {"Cu": [2.55, 2.55, 2.55, 2.55, 2.59, 2.59, 2.63, 2.63, 2.63, 2.63, 2.67]}, "next_atom_beyond_those_A": 3.47, "Voronoi_volume_A3": 13.5, "from_the_nearest_Cu_site_A": 0.12, "Bader_charge_e": -0.55}, "emptiest_Cu_site_before_it_was_emptied": {"neighbours_A": {"Cu": [2.53, 2.53, 2.53, 2.53, 2.53, 2.53, 2.53, 2.53, 2.53, 2.53, 2.53, 2.53]}, "next_atom_beyond_those_A": 3.58, "Voronoi_volume_A3": 11.4}, "nearest_atom_to_that_site_now_A": 2.41, "Au_to_that_A": 2.41, "over_the_lowest_form_eV": {"r²SCAN": 0.0}}, {"form": "B", "Au": {"neighbours_A": {"Cu": [2.58, 2.59, 2.59, 2.59, 2.59, 2.59, 2.59, 2.59, 2.6, 2.6, 2.6, 2.6]}, "next_atom_beyond_those_A": 3.58, "Voronoi_volume_A3": 12.3, "from_the_nearest_Cu_site_A": 0.02, "Bader_charge_e": -0.6}, "emptiest_Cu_site_before_it_was_emptied": {"neighbours_A": {"Cu": [2.53, 2.53, 2.53, 2.53, 2.53, 2.53, 2.53, 2.53, 2.53, 2.53, 2.53, 2.53]}, "next_atom_beyond_those_A": 3.58, "Voronoi_volume_A3": 11.4}, "nearest_atom_to_that_site_now_A": 2.49, "Au_to_that_A": 3.56, "over_the_lowest_form_eV": {"r²SCAN": 0.16}}], "lowest_form_over_the_lowest_state_of_Au_here_eV": {"r²SCAN": 0.99, "PBEsol": 1.1, "RPBE": 0.87}, "main_hops": [{"hop": 1, "between_forms": ["A", "B"], "atoms_that_move_A": [["Cu", 2.47]], "Cu_at_the_top": {"neighbours_A": {"Cu": [2.33, 2.33, 2.37, 2.37, 2.65, 2.69, 2.83], "Au": [2.7]}, "next_atom_beyond_those_A": 3.25, "Voronoi_volume_A3": 14.5, "Bader_charge_e": 0.12}, "top_over_its_two_ends_eV": {"r²SCAN": [0.81, 0.65]}, "top_over_the_lowest_form_eV": {"r²SCAN": 0.81}}, {"hop": 2, "between_forms": ["A", "A"], "atoms_that_move_A": [["Au", 2.3]], "Au_at_the_top": {"neighbours_A": {"Cu": [2.44, 2.44, 2.45, 2.45, 2.75, 2.75, 2.76, 2.76]}, "next_atom_beyond_those_A": 3.31, "Voronoi_volume_A3": 15.3, "Bader_charge_e": -0.45}, "top_over_its_two_ends_eV": {"r²SCAN": [0.81, 0.81]}, "top_over_the_lowest_form_eV": {"r²SCAN": 0.81}}], "lowest_route_in_any_direction": {"hops_in_a_repeat": 7, "repeat_A": 2.53, "highest_hop": 2, "migration_barrier_eV": {"r²SCAN": 0.81, "PBEsol": 0.83, "RPBE": 0.7}}}, {"defect": "Au as an interstitial, or on a site beside an interstitial Cu atom", "not_calculated": "The learned potential put this defect's forms, and any routes that it found, over 1 eV above another's."}], "at_the_boundary": [{"defect": "Au on a site", "searched": {"PET-MAD": {"starts": 23, "forms": 7}, "r²SCAN": {"forms": 4}}, "forms": [{"form": "A", "Au": {"height_A": 1.48, "neighbours_A": {"Cu": [2.55, 2.55, 2.56, 2.56, 2.59, 2.59, 2.66, 2.67, 2.68, 2.68, 2.69, 2.94]}, "next_atom_beyond_those_A": 3.37, "Voronoi_volume_A3": 13.2, "from_the_nearest_Cu_site_A": 0.13, "Bader_charge_e": -0.56}, "over_the_lowest_form_eV": {"r²SCAN": 0.0}}, {"form": "B", "Au": {"height_A": 0.86, "neighbours_A": {"Cu": [2.45, 2.54, 2.55, 2.6, 2.6, 2.67, 2.67, 2.68, 2.69, 2.69, 2.87]}, "next_atom_beyond_those_A": 3.35, "Voronoi_volume_A3": 13.7, "from_the_nearest_Cu_site_A": 0.2, "Bader_charge_e": -0.5}, "over_the_lowest_form_eV": {"r²SCAN": 0.07}}], "lowest_form_over_the_lowest_state_of_Au_here_eV": {"r²SCAN": 0.0, "PBEsol": 0.0, "RPBE": 0.0}}, {"defect": "Au in place of Cu, with one Cu vacancy", "searched": {"PET-MAD": {"starts": 178, "forms": 147, "paths": 137}, "r²SCAN": {"forms": 9, "paths": 10, "further_tops_looked_at": 7}}, "forms": [{"form": "A", "Au": {"height_A": 0.17, "neighbours_A": {"Cu": [2.62, 2.62, 2.68, 2.69, 2.71, 2.71, 2.72, 2.73, 2.79, 2.89, 2.91, 3.15]}, "next_atom_beyond_those_A": 3.37, "Voronoi_volume_A3": 15.5, "from_the_nearest_Cu_site_A": 0.98, "Bader_charge_e": -0.44}, "emptiest_Cu_site_before_it_was_emptied": {"height_A": 0.54, "neighbours_A": {"Cu": [2.36, 2.45, 2.46, 2.46, 2.47, 2.47, 2.49, 2.49, 2.53, 2.53]}, "next_atom_beyond_those_A": 3.46, "Voronoi_volume_A3": 11.7}, "nearest_atom_to_that_site_now_A": 1.49, "Au_to_that_A": 1.49, "over_the_lowest_form_eV": {"r²SCAN": 0.0}}, {"form": "B", "Au": {"height_A": 0.71, "neighbours_A": {"Cu": [2.49, 2.52, 2.53, 2.61, 2.67, 2.68, 2.72, 2.74, 2.82, 2.85]}, "next_atom_beyond_those_A": 3.14, "Voronoi_volume_A3": 14.6, "from_the_nearest_Cu_site_A": 0.42, "Bader_charge_e": -0.46}, "emptiest_Cu_site_before_it_was_emptied": {"height_A": 0.54, "neighbours_A": {"Cu": [2.36, 2.45, 2.46, 2.46, 2.47, 2.47, 2.49, 2.49, 2.53, 2.53]}, "next_atom_beyond_those_A": 3.46, "Voronoi_volume_A3": 11.7}, "nearest_atom_to_that_site_now_A": 1.54, "Au_to_that_A": 2.16, "host_atoms_well_off_their_sites": 1, "over_the_lowest_form_eV": {"r²SCAN": 0.31}}, {"form": "C", "Au": {"height_A": 0.9, "neighbours_A": {"Cu": [2.44, 2.5, 2.58, 2.6, 2.63, 2.64, 2.68, 2.69, 2.71, 2.71, 2.95]}, "next_atom_beyond_those_A": 3.23, "Voronoi_volume_A3": 13.7, "from_the_nearest_Cu_site_A": 0.24, "Bader_charge_e": -0.53}, "emptiest_Cu_site_before_it_was_emptied": {"height_A": 0.54, "neighbours_A": {"Cu": [2.36, 2.45, 2.46, 2.46, 2.47, 2.47, 2.49, 2.49, 2.53, 2.53]}, "next_atom_beyond_those_A": 3.46, "Voronoi_volume_A3": 11.7}, "nearest_atom_to_that_site_now_A": 1.53, "Au_to_that_A": 3.26, "host_atoms_well_off_their_sites": 1, "over_the_lowest_form_eV": {"r²SCAN": 0.53}}, {"form": "D", "Au": {"height_A": 0.49, "neighbours_A": {"Cu": [2.51, 2.53, 2.55, 2.55, 2.56, 2.57, 2.58, 2.59, 2.61, 2.62]}, "next_atom_beyond_those_A": 3.4, "Voronoi_volume_A3": 13.2, "from_the_nearest_Cu_site_A": 0.09, "Bader_charge_e": -0.58}, "emptiest_Cu_site_before_it_was_emptied": {"height_A": 0.54, "neighbours_A": {"Cu": [2.36, 2.45, 2.46, 2.46, 2.47, 2.47, 2.49, 2.49, 2.53, 2.53]}, "next_atom_beyond_those_A": 3.46, "Voronoi_volume_A3": 11.7}, "nearest_atom_to_that_site_now_A": 1.47, "Au_to_that_A": 4.19, "host_atoms_well_off_their_sites": 1, "over_the_lowest_form_eV": {"r²SCAN": 0.59}}, {"form": "E", "Au": {"height_A": 0.52, "neighbours_A": {"Cu": [2.45, 2.54, 2.55, 2.55, 2.56, 2.57, 2.58, 2.58, 2.59, 2.6]}, "next_atom_beyond_those_A": 3.44, "Voronoi_volume_A3": 13.1, "from_the_nearest_Cu_site_A": 0.06, "Bader_charge_e": -0.61}, "emptiest_Cu_site_before_it_was_emptied": {"height_A": 1.05, "neighbours_A": {"Cu": [2.36, 2.46, 2.46, 2.5, 2.53, 2.53, 2.53, 2.53, 2.56, 2.56]}, "next_atom_beyond_those_A": 3.07, "Voronoi_volume_A3": 12.4}, "nearest_atom_to_that_site_now_A": 2.06, "Au_to_that_A": 3.43, "over_the_lowest_form_eV": {"r²SCAN": 0.72}}, {"form": "F", "Au": {"height_A": 0.51, "neighbours_A": {"Cu": [2.52, 2.52, 2.53, 2.53, 2.55, 2.56, 2.62, 2.63, 2.68, 2.87]}, "next_atom_beyond_those_A": 3.37, "Voronoi_volume_A3": 13.7, "from_the_nearest_Cu_site_A": 0.21, "Bader_charge_e": -0.57}, "emptiest_Cu_site_before_it_was_emptied": {"height_A": 1.05, "neighbours_A": {"Cu": [2.36, 2.46, 2.46, 2.5, 2.53, 2.53, 2.53, 2.53, 2.56, 2.56]}, "next_atom_beyond_those_A": 3.07, "Voronoi_volume_A3": 12.4}, "nearest_atom_to_that_site_now_A": 1.63, "Au_to_that_A": 2.28, "host_atoms_well_off_their_sites": 2, "over_the_lowest_form_eV": {"r²SCAN": 0.73}}], "lowest_form_over_the_lowest_state_of_Au_here_eV": {"r²SCAN": 0.2, "PBEsol": 0.21, "RPBE": 0.19}, "main_hops": [{"hop": 1, "between_forms": ["C", "C"], "atoms_that_move_A": [["Au", 2.16], ["Cu", 1.68], ["Cu", 1.68]], "Au_at_the_top": {"height_A": 0.57, "neighbours_A": {"Cu": [2.47, 2.52, 2.52, 2.54, 2.63, 2.81, 2.9, 2.91, 2.96, 3.0, 3.15, 3.16]}, "next_atom_beyond_those_A": 3.57, "Voronoi_volume_A3": 15.7, "Bader_charge_e": -0.44}, "top_over_its_two_ends_eV": {"r²SCAN": [0.2, 0.2]}, "top_over_the_lowest_form_eV": {"r²SCAN": 0.73}}, {"hop": 2, "between_forms": ["A", "B"], "atoms_that_move_A": [["Cu", 2.44], ["Cu", 2.18], ["Cu", 1.63], ["Au", 0.85]], "Au_at_the_top": {"height_A": 0.41, "neighbours_A": {"Cu": [2.6, 2.61, 2.62, 2.64, 2.64, 2.68, 2.68, 2.76, 2.86, 2.89, 2.97, 3.01, 3.09, 3.16, 3.2]}, "next_atom_beyond_those_A": 3.45, "Voronoi_volume_A3": 14.4, "Bader_charge_e": -0.45}, "top_over_its_two_ends_eV": {"r²SCAN": [0.75, 0.44]}, "top_over_the_lowest_form_eV": {"r²SCAN": 0.75}}, {"hop": 3, "between_forms": ["F", "B"], "atoms_that_move_A": [["Au", 1.98], ["Cu", 1.58], ["Cu", 1.05], ["Cu", 1.03]], "Au_at_the_top": {"height_A": 0.48, "neighbours_A": {"Cu": [2.5, 2.53, 2.53, 2.54, 2.54, 2.56, 2.58, 2.61, 2.64]}, "next_atom_beyond_those_A": 3.09, "Voronoi_volume_A3": 13.8, "Bader_charge_e": -0.56}, "top_over_its_two_ends_eV": {"r²SCAN": [0.03, 0.45]}, "top_over_the_lowest_form_eV": {"r²SCAN": 0.76}}, {"hop": 4, "between_forms": ["D", "E"], "atoms_that_move_A": [["Cu", 2.25], ["Cu", 0.95]], "Cu_at_the_top": {"height_A": 0.38, "neighbours_A": {"Cu": [2.36, 2.41, 2.42, 2.5, 2.58, 2.61, 2.67, 2.93]}, "next_atom_beyond_those_A": 3.01, "Voronoi_volume_A3": 14.1, "Bader_charge_e": 0.07}, "top_over_its_two_ends_eV": {"r²SCAN": [0.31, 0.18]}, "top_over_the_lowest_form_eV": {"r²SCAN": 0.9}}], "lowest_route_along_[1-10]": {"hops_in_a_repeat": 5, "repeat_A": {"[1-10]": 2.53, "[11-4]": 0.0}, "highest_hop": 2, "migration_barrier_eV": {"r²SCAN": 0.75, "PBEsol": 0.81, "RPBE": 0.64}}, "lowest_route_along_[11-4]": {"hops_in_a_repeat": 22, "repeat_A": {"[1-10]": 2.53, "[11-4]": 7.59}, "highest_hop": 4, "migration_barrier_eV": {"r²SCAN": 0.9, "PBEsol": 0.93, "RPBE": 0.72}}}, {"defect": "Au as an interstitial, or on a site beside an interstitial Cu atom", "searched": {"PET-MAD": {"starts": 155, "forms": 42, "paths": 538}, "r²SCAN": {"forms": 14, "paths": 6, "further_tops_looked_at": 6}}, "forms": [{"form": "A", "Au": {"height_A": 0.49, "neighbours_A": {"Cu": [2.53, 2.59, 2.59, 2.59, 2.61, 2.61, 2.62, 2.62, 2.63, 2.64, 2.85]}, "next_atom_beyond_those_A": 3.47, "Voronoi_volume_A3": 13.7, "from_the_nearest_Cu_site_A": 0.15, "Bader_charge_e": -0.53}, "Cu_atom_farthest_off_a_site": {"height_A": 0.42, "neighbours_A": {"Cu": [2.25, 2.25, 2.32, 2.33, 2.33, 2.36, 2.41, 2.48]}, "next_atom_beyond_those_A": 2.85, "Voronoi_volume_A3": 10.8, "from_the_nearest_Cu_site_A": 1.79}, "Au_to_that_A": 2.85, "host_atoms_well_off_their_sites": 1, "over_the_lowest_form_eV": {"r²SCAN": 0.0}}, {"form": "B", "Au": {"height_A": 1.47, "neighbours_A": {"Cu": [2.55, 2.57, 2.57, 2.58, 2.58, 2.59, 2.64, 2.66, 2.7, 2.7, 2.72, 2.84]}, "next_atom_beyond_those_A": 3.49, "Voronoi_volume_A3": 13.2, "from_the_nearest_Cu_site_A": 0.16, "Bader_charge_e": -0.56}, "Cu_atom_farthest_off_a_site": {"height_A": 0.48, "neighbours_A": {"Cu": [2.23, 2.24, 2.28, 2.3, 2.32, 2.34, 2.43, 2.45, 2.78, 2.85]}, "next_atom_beyond_those_A": 3.28, "Voronoi_volume_A3": 10.5, "from_the_nearest_Cu_site_A": 1.79}, "Au_to_that_A": 4.31, "host_atoms_well_off_their_sites": 1, "over_the_lowest_form_eV": {"r²SCAN": 0.03}}, {"form": "C", "Au": {"height_A": 0.58, "neighbours_A": {"Cu": [2.44, 2.44, 2.49, 2.49, 2.6, 2.6, 2.63, 2.72, 2.74, 2.86, 2.87]}, "next_atom_beyond_those_A": 3.17, "Voronoi_volume_A3": 13.3, "from_the_nearest_Cu_site_A": 0.26, "Bader_charge_e": -0.53}, "Cu_atom_farthest_off_a_site": {"height_A": 0.49, "neighbours_A": {"Cu": [2.21, 2.28, 2.29, 2.35, 2.35, 2.39, 2.39], "Au": [2.44]}, "next_atom_beyond_those_A": 3.08, "Voronoi_volume_A3": 10.9, "from_the_nearest_Cu_site_A": 1.81}, "Au_to_that_A": 2.44, "host_atoms_well_off_their_sites": 1, "over_the_lowest_form_eV": {"r²SCAN": 0.27}}, {"form": "D", "Au": {"height_A": 0.45, "neighbours_A": {"Cu": [2.54, 2.56, 2.58, 2.64, 2.65, 2.65, 2.7, 2.73, 2.73, 2.8, 2.8, 2.87, 3.04, 3.31]}, "next_atom_beyond_those_A": 3.65, "Voronoi_volume_A3": 13.6, "from_the_nearest_Cu_site_A": 1.01, "Bader_charge_e": -0.51}, "Cu_atom_farthest_off_a_site": {"height_A": 0.04, "neighbours_A": {"Cu": [2.32, 2.37, 2.41, 2.43, 2.45, 2.49, 2.6, 2.61, 2.71], "Au": [2.73]}, "next_atom_beyond_those_A": 3.04, "Voronoi_volume_A3": 12.0, "from_the_nearest_Cu_site_A": 1.31}, "Au_to_that_A": 2.73, "host_atoms_well_off_their_sites": 6, "over_the_lowest_form_eV": {"r²SCAN": 0.32}}, {"form": "E", "Au": {"height_A": 1.3, "neighbours_A": {"Cu": [2.49, 2.51, 2.52, 2.53, 2.56, 2.56, 2.66, 2.66, 2.67, 2.91, 2.92]}, "next_atom_beyond_those_A": 3.4, "Voronoi_volume_A3": 13.5, "from_the_nearest_Cu_site_A": 1.42, "Bader_charge_e": -0.53}, "host_atoms_well_off_their_sites": 3, "over_the_lowest_form_eV": {"r²SCAN": 0.34}}, {"form": "F", "Au": {"height_A": 0.18, "neighbours_A": {"Cu": [2.67, 2.67, 2.68, 2.68, 2.69, 2.7, 2.72, 2.73, 2.75, 2.77, 2.83, 2.84]}, "next_atom_beyond_those_A": 3.32, "Voronoi_volume_A3": 14.8, "from_the_nearest_Cu_site_A": 0.96, "Bader_charge_e": -0.44}, "Cu_atom_farthest_off_a_site": {"height_A": 0.45, "neighbours_A": {"Cu": [2.22, 2.23, 2.32, 2.32, 2.37, 2.4, 2.41, 2.48]}, "next_atom_beyond_those_A": 2.83, "Voronoi_volume_A3": 10.7, "from_the_nearest_Cu_site_A": 1.79}, "Au_to_that_A": 3.61, "host_atoms_well_off_their_sites": 2, "over_the_lowest_form_eV": {"r²SCAN": 0.42}}], "lowest_form_over_the_lowest_state_of_Au_here_eV": {"r²SCAN": 0.91, "PBEsol": 0.95, "RPBE": 0.81}, "main_hops": [{"hop": 1, "between_forms": ["E", "D"], "atoms_that_move_A": [["Cu", 1.83], ["Au", 1.34], ["Cu", 1.26], ["Cu", 1.25], ["Cu", 1.08], ["Cu", 1.06], ["Cu", 0.92]], "Au_at_the_top": {"height_A": 1.1, "neighbours_A": {"Cu": [2.48, 2.49, 2.51, 2.57, 2.58, 2.58, 2.59, 2.78, 2.87, 2.89, 2.96]}, "next_atom_beyond_those_A": 3.17, "Voronoi_volume_A3": 13.8, "Bader_charge_e": -0.5}, "top_over_its_two_ends_eV": {"r²SCAN": [0.2, 0.23]}, "top_over_the_lowest_form_eV": {"r²SCAN": 0.55}}, {"hop": 2, "between_forms": ["D", "one that isn't listed"], "atoms_that_move_A": [["Au", 1.83], ["Cu", 1.77], ["Cu", 1.65], ["Cu", 1.54], ["Cu", 1.38]], "Au_at_the_top": {"height_A": 0.03, "neighbours_A": {"Cu": [2.43, 2.43, 2.51, 2.51, 2.54, 2.58, 2.65, 2.66, 2.7, 2.79]}, "next_atom_beyond_those_A": 3.16, "Voronoi_volume_A3": 13.2, "Bader_charge_e": -0.54}, "top_over_the_lowest_form_eV": {"r²SCAN": 0.78}}, {"hop": 3, "between_forms": ["C", "F"], "atoms_that_move_A": [["Cu", 2.32], ["Cu", 1.83], ["Au", 1.33]], "Au_at_the_top": {"height_A": 0.32, "neighbours_A": {"Cu": [2.4, 2.45, 2.55, 2.56, 2.58, 2.61, 2.62, 2.67, 2.83, 2.84]}, "next_atom_beyond_those_A": 3.2, "Voronoi_volume_A3": 13.5, "Bader_charge_e": -0.52}, "top_over_its_two_ends_eV": {"r²SCAN": [0.61, 0.46]}, "top_over_the_lowest_form_eV": {"r²SCAN": 0.88}}], "lowest_route_along_[1-10]": {"hops_in_a_repeat": 4, "repeat_A": {"[1-10]": 2.53, "[11-4]": 0.0}, "highest_hop": 1, "migration_barrier_eV": {"r²SCAN": 0.55, "PBEsol": 0.53, "RPBE": 0.47}}, "lowest_route_along_[11-4]": {"hops_in_a_repeat": 14, "repeat_A": {"[1-10]": 0.0, "[11-4]": 7.58}, "highest_hop": 3, "migration_barrier_eV": {"r²SCAN": 0.88, "PBEsol": 0.87, "RPBE": 0.74}}}], "result": {"in the perfect crystal": {"carried_in_r²SCAN_by": "Au in place of Cu, with one Cu vacancy", "activation_energy_eV": {"r²SCAN": 1.8, "PBEsol": 1.93, "RPBE": 1.57}}, "along [1-10]": {"carried_in_r²SCAN_by": "Au in place of Cu, with one Cu vacancy", "activation_energy_eV": {"r²SCAN": 0.95, "PBEsol": 1.02, "RPBE": 0.83}}, "along [11-4]": {"carried_in_r²SCAN_by": "Au in place of Cu, with one Cu vacancy", "activation_energy_eV": {"r²SCAN": 1.1, "PBEsol": 1.15, "RPBE": 0.91}}, "segregation_energy_eV_negative_if_bound": {"r²SCAN": -0.23, "PBEsol": -0.22, "RPBE": -0.17}, "easiest_top_over_the_lowest_state_in_the_perfect_crystal_eV": {"r²SCAN": 0.72, "PBEsol": 0.8, "RPBE": 0.65}, "easiest_direction_less_the_perfect_crystal_eV": {"r²SCAN": -0.85, "PBEsol": -0.91, "RPBE": -0.74}, "agreement": "The methods agree on the sign. In r²SCAN, PBEsol and RPBE the activation energy is lower along the boundary. They span 0.17 eV, or 19% of the largest.", "with_the_segregation_energy_counted": {"about": "That difference plus the segregation energy is the change in the activation energy of the flux of Au, while it's dilute and in equilibrium with the perfect crystal. A strongly bound one soon fills its sites, and then gains less.", "easiest_direction_less_the_perfect_crystal_eV": {"r²SCAN": -1.08, "PBEsol": -1.13, "RPBE": -0.91}, "agreement": "The methods agree on the sign. In r²SCAN, PBEsol and RPBE that flux has a lower activation energy along the boundary. They span 0.22 eV, or 19% of the largest."}, "log10_rates": {"about": "The common logarithm of (kT/h) exp(−E/kT), per second, with that activation energy as E. The prefactor is assumed, and entropies and correlation are left out, so it may be off by a few powers of ten.", "at_100_C": {"easiest direction": {"r²SCAN": 0.1, "PBEsol": -0.9, "RPBE": 1.7, "spread": 2.6}, "perfect crystal": {"r²SCAN": -11.4, "PBEsol": -13.2, "RPBE": -8.3, "spread": 4.9}}, "at_400_C": {"easiest direction": {"r²SCAN": 6.0, "PBEsol": 5.5, "RPBE": 6.9, "spread": 1.4}, "perfect crystal": {"r²SCAN": -0.3, "PBEsol": -1.3, "RPBE": 1.4, "spread": 2.7}}}}, "structures": {"of": "Au in place of Cu, with one Cu vacancy, at the boundary, relaxed in r²SCAN", "cell_A": [[5.0567, 7.5851, 0.0], [-5.0567, 7.5851, 0.0], [0.0, 0.0, 24.3459]], "boundary_at_z_A": 12.17, "symbols": "Cu Cu Cu Cu Cu Cu Cu Cu Cu Cu Cu Cu Cu Cu Cu Cu Cu Cu Cu Cu Cu Cu Cu Cu Cu Cu Cu Cu Cu Cu Cu Cu Cu Cu Cu Cu Cu Cu Cu Cu Cu Cu Cu Cu Cu Cu Cu Cu Cu Cu Cu Cu Cu Cu Cu Cu Cu Cu Cu Cu Cu Cu Cu Cu Cu Cu Cu Cu Cu Cu Cu Cu Cu Cu Cu Cu Cu Cu Cu Cu Cu Cu Cu Cu Cu Cu Cu Cu Cu Cu Cu Cu Cu Cu Cu Cu Cu Cu Cu Cu Cu Cu Cu Cu Cu Cu Cu Cu Cu Cu Cu Cu Cu Cu Cu Cu Cu Cu Cu Cu Cu Cu Cu Cu Cu Cu Cu Cu Cu Cu Cu Cu Cu Cu Cu Cu Cu Cu Cu Cu Cu Cu Cu Cu Cu Cu Cu Cu Cu Cu Cu Cu Cu Cu Cu Cu Cu Cu Au", "lowest_form_A": [[-2.53, 8.45, 0.55], [-1.26, 10.5, 1.05], [-2.53, 12.67, 1.56], [-1.26, 8.88, 22.79], [-2.53, 14.29, 23.3], [-1.26, 12.24, 23.8], [0.0, 0.87, 0.55], [1.26, 2.92, 1.05], [0.0, 5.09, 1.56], [1.26, 1.3, 22.79], [0.0, 6.71, 23.3], [1.26, 4.66, 23.8], [0.0, 8.45, 0.55], [1.26, 10.5, 1.05], [0.0, 12.67, 1.56], [1.26, 8.88, 22.79], [0.0, 14.29, 23.3], [1.26, 12.24, 23.8], [2.53, 8.45, 0.55], [3.79, 10.5, 1.05], [2.53, 12.67, 1.56], [3.79, 8.88, 22.79], [2.53, 14.29, 23.3], [3.79, 12.24, 23.8], [-1.26, 14.73, 2.22], [-2.52, 9.27, 2.87], [-1.26, 11.41, 3.39], [-2.53, 13.5, 4.0], [-1.26, 8.02, 4.64], [-2.52, 10.14, 5.21], [-1.26, 12.25, 5.79], [-2.52, 14.35, 6.4], [-1.26, 8.88, 7.02], [-2.52, 11.0, 7.59], [-1.25, 13.1, 8.18], [-2.52, 15.2, 8.79], [-1.25, 9.76, 9.41], [-2.51, 11.86, 9.97], [-1.25, 13.96, 10.56], [-2.48, 8.54, 11.22], [-2.5, 14.2, 12.7], [-2.53, 9.96, 13.68], [-1.25, 7.96, 14.38], [-2.5, 13.45, 15.02], [-1.26, 11.31, 15.44], [-2.52, 9.22, 16.13], [-1.26, 14.72, 16.78], [-2.52, 12.59, 17.34], [-1.26, 10.49, 17.9], [-2.53, 8.41, 18.56], [-1.26, 13.88, 19.14], [-2.52, 11.76, 19.71], [-1.26, 9.68, 20.34], [-2.53, 7.59, 20.96], [-1.26, 13.04, 21.48], [-2.53, 10.93, 22.12], [1.26, 7.15, 2.22], [0.0, 1.69, 2.86], [1.27, 3.82, 3.39], [0.0, 5.92, 4.0], [1.27, 0.43, 4.63], [0.0, 2.56, 5.2], [1.27, 4.67, 5.79], [0.01, 6.77, 6.42], [1.27, 1.29, 6.99], [0.0, 3.41, 7.57], [1.27, 5.52, 8.19], [0.0, 7.63, 8.82], [1.28, 2.15, 9.35], [0.01, 4.28, 9.96], [1.27, 6.35, 10.6], [0.03, 0.91, 11.21], [1.3, 2.98, 11.62], [0.02, 6.68, 12.7], [1.27, 4.63, 13.28], [0.01, 2.46, 13.71], [1.25, 0.38, 14.37], [0.01, 5.87, 15.04], [1.28, 3.72, 15.56], [0.0, 1.64, 16.15], [1.27, 7.14, 16.79], [0.0, 5.01, 17.36], [1.27, 2.9, 17.94], [0.0, 0.82, 18.57], [1.27, 6.3, 19.14], [0.0, 4.18, 19.72], [1.26, 2.09, 20.35], [0.0, 0.0, 20.96], [1.27, 5.46, 21.48], [0.0, 3.34, 22.13], [1.27, 14.73, 2.22], [0.0, 9.27, 2.87], [1.27, 11.41, 3.39], [0.0, 13.5, 4.0], [1.27, 8.02, 4.63], [0.0, 10.15, 5.21], [1.27, 12.25, 5.79], [0.01, 14.35, 6.4], [1.27, 8.88, 6.99], [0.01, 11.0, 7.59], [1.27, 13.1, 8.19], [0.01, 15.2, 8.79], [1.27, 9.73, 9.35], [0.01, 11.86, 9.97], [1.29, 13.94, 10.6], [-0.02, 8.54, 11.21], [1.26, 10.56, 11.62], [-0.01, 14.2, 12.7], [1.27, 12.21, 13.28], [0.02, 9.97, 13.68], [1.3, 7.96, 14.36], [-0.01, 13.44, 15.02], [1.26, 11.31, 15.56], [0.01, 9.22, 16.13], [1.26, 14.73, 16.79], [-0.0, 12.59, 17.34], [1.27, 10.49, 17.94], [0.0, 8.41, 18.56], [1.26, 13.89, 19.14], [0.0, 11.76, 19.71], [1.27, 9.68, 20.35], [0.0, 7.59, 20.96], [1.26, 13.04, 21.48], [-0.0, 10.93, 22.12], [3.79, 14.73, 2.23], [2.53, 9.27, 2.86], [3.8, 11.41, 3.39], [2.53, 13.5, 4.0], [3.8, 8.02, 4.62], [2.53, 10.15, 5.2], [3.8, 12.26, 5.79], [2.54, 14.36, 6.42], [3.8, 8.88, 6.99], [2.54, 11.0, 7.57], [3.8, 13.11, 8.2], [2.54, 15.22, 8.82], [3.8, 9.72, 9.34], [2.54, 11.86, 9.96], [3.8, 13.94, 10.61], [2.53, 8.49, 11.21], [3.81, 10.54, 11.62], [2.53, 14.26, 12.7], [3.8, 12.23, 13.26], [2.54, 10.04, 13.71], [3.8, 7.98, 14.36], [2.53, 13.46, 15.04], [3.8, 11.32, 15.56], [2.54, 9.23, 16.15], [3.8, 14.72, 16.79], [2.53, 12.6, 17.36], [3.8, 10.49, 17.94], [2.53, 8.41, 18.57], [3.8, 13.89, 19.15], [2.53, 11.76, 19.72], [3.79, 9.68, 20.36], [2.53, 7.59, 20.96], [3.79, 13.04, 21.48], [2.53, 10.93, 22.13], [-1.26, 11.82, 12.34]], "top_of_the_easiest_route_A": [[-2.53, 8.45, 0.55], [-1.26, 10.5, 1.05], [-2.53, 12.67, 1.56], [-1.26, 8.88, 22.79], [-2.53, 14.29, 23.3], [-1.26, 12.24, 23.8], [0.0, 0.87, 0.55], [1.26, 2.92, 1.05], [0.0, 5.09, 1.56], [1.26, 1.3, 22.79], [0.0, 6.71, 23.3], [1.26, 4.66, 23.8], [0.0, 8.45, 0.55], [1.26, 10.5, 1.05], [0.0, 12.67, 1.56], [1.26, 8.88, 22.79], [0.0, 14.29, 23.3], [1.26, 12.24, 23.8], [2.53, 8.45, 0.55], [3.79, 10.5, 1.05], [2.53, 12.67, 1.56], [3.79, 8.88, 22.79], [2.53, 14.29, 23.3], [3.79, 12.24, 23.8], [-1.27, 14.72, 2.22], [-2.53, 9.24, 2.86], [-1.27, 11.38, 3.39], [-2.54, 13.46, 4.0], [-1.27, 7.96, 4.63], [-2.54, 10.08, 5.2], [-1.29, 12.19, 5.78], [-2.55, 14.27, 6.44], [-1.28, 8.77, 6.99], [-2.55, 10.89, 7.57], [-1.3, 12.99, 8.21], [-2.58, 15.11, 8.9], [-1.27, 9.56, 9.35], [-2.48, 11.62, 10.01], [-1.27, 13.82, 10.56], [-2.75, 8.31, 10.99], [-2.48, 14.59, 12.55], [-2.52, 10.13, 13.74], [-1.23, 8.12, 14.39], [-2.48, 13.55, 14.88], [-1.24, 11.44, 15.51], [-2.5, 9.34, 16.16], [-1.24, 14.8, 16.75], [-2.5, 12.68, 17.3], [-1.24, 10.58, 17.93], [-2.51, 8.48, 18.56], [-1.25, 13.95, 19.13], [-2.51, 11.82, 19.7], [-1.25, 9.72, 20.34], [-2.52, 7.63, 20.96], [-1.26, 13.07, 21.48], [-2.52, 10.94, 22.12], [1.26, 7.13, 2.22], [-0.0, 1.66, 2.86], [1.26, 3.79, 3.39], [-0.01, 5.88, 4.0], [1.25, 0.37, 4.61], [-0.01, 2.5, 5.19], [1.25, 4.61, 5.79], [-0.01, 6.68, 6.43], [1.24, 1.19, 6.96], [-0.03, 3.33, 7.54], [1.26, 5.39, 8.24], [0.02, 7.5, 8.86], [1.2, 2.04, 9.28], [-0.04, 4.1, 9.96], [1.28, 5.96, 10.7], [-0.17, 0.82, 11.07], [1.26, 2.81, 11.65], [-0.02, 6.89, 12.66], [1.25, 4.78, 13.08], [0.02, 2.58, 13.75], [1.29, 0.51, 14.4], [0.03, 5.98, 14.97], [1.29, 3.86, 15.5], [0.03, 1.75, 16.16], [1.3, 7.21, 16.74], [0.02, 5.1, 17.34], [1.28, 3.0, 17.93], [0.01, 0.89, 18.56], [1.28, 6.36, 19.13], [0.01, 4.23, 19.71], [1.27, 2.14, 20.34], [0.01, 0.04, 20.95], [1.27, 5.48, 21.48], [0.0, 3.36, 22.12], [1.26, 14.72, 2.22], [-0.0, 9.24, 2.87], [1.25, 11.37, 3.39], [-0.01, 13.46, 3.99], [1.26, 7.96, 4.64], [-0.02, 10.08, 5.2], [1.24, 12.18, 5.77], [-0.02, 14.26, 6.4], [1.25, 8.79, 7.0], [-0.05, 10.92, 7.56], [1.22, 12.98, 8.2], [-0.04, 15.09, 8.77], [1.25, 9.74, 9.27], [-0.05, 11.69, 10.02], [1.23, 13.75, 10.64], [-0.97, 9.62, 11.76], [1.32, 10.54, 11.68], [0.04, 14.37, 12.73], [1.34, 12.32, 13.24], [0.1, 10.18, 13.84], [1.31, 8.09, 14.37], [0.03, 13.53, 15.01], [1.31, 11.44, 15.6], [0.04, 9.32, 16.18], [1.29, 14.81, 16.78], [0.02, 12.68, 17.36], [1.29, 10.57, 17.96], [0.02, 8.47, 18.56], [1.28, 13.95, 19.15], [0.01, 11.82, 19.72], [1.28, 9.71, 20.35], [0.01, 7.62, 20.96], [1.27, 13.07, 21.49], [0.0, 10.94, 22.12], [3.79, 14.72, 2.22], [2.52, 9.24, 2.86], [3.78, 11.37, 3.38], [2.52, 13.46, 3.98], [3.78, 7.96, 4.63], [2.52, 10.08, 5.19], [3.78, 12.19, 5.76], [2.51, 14.25, 6.39], [3.76, 8.78, 6.99], [2.52, 10.94, 7.53], [3.79, 13.0, 8.19], [2.51, 15.05, 8.74], [3.72, 9.64, 9.31], [2.53, 11.77, 9.95], [3.8, 13.82, 10.63], [1.04, 8.27, 11.07], [3.75, 10.42, 11.65], [2.56, 14.38, 12.73], [3.83, 12.32, 13.13], [2.58, 10.17, 13.79], [3.83, 8.1, 14.38], [2.57, 13.56, 15.03], [3.83, 11.44, 15.55], [2.56, 9.32, 16.17], [3.82, 14.81, 16.78], [2.56, 12.69, 17.37], [3.81, 10.58, 17.94], [2.55, 8.46, 18.55], [3.81, 13.95, 19.15], [2.54, 11.82, 19.73], [3.8, 9.72, 20.35], [2.54, 7.62, 20.95], [3.8, 13.07, 21.48], [2.53, 10.94, 22.13], [-1.26, 12.12, 12.58]]}, "notes_on_the_results": {"doubts": ["For Au in place of Cu, with one Cu vacancy, at the boundary: its highest hop along [1-10] moves 4 atoms at once, by 7.1 Å in all, in a cell only 9.1 Å wide, so its barrier may depend on that width.", "For Au as an interstitial, or on a site beside an interstitial Cu atom, at the boundary: its highest hop along [1-10] moves 7 atoms at once, by 8.7 Å in all, in a cell only 9.1 Å wide, so its barrier may depend on that width."]}, "run_times": ["search for forms and paths on the learned potential PET-MAD, 17 runs (107 to 161 atoms): 2 to 2,734 s each on 8 vCPUs (AMD EPYC, Intel Xeon).", "search for forms and paths on the learned potential PET-MAD, 2 runs (159 to 161 atoms): 1,263 to 2,934 s each on 16 vCPUs (AMD EPYC).", "r²SCAN relaxations of forms, paths and saddles in the DFT code, 44 runs (159 to 161 atoms): 131 to 1,712 s each on 16 vCPUs (AMD EPYC, Intel Xeon).", "r²SCAN single point, with a search for lower electronic states, in the DFT code, 26 runs (107 to 161 atoms): 34 to 62 s each on one H200.", "PBEsol stresses of the perfect crystal, for its lattice, in the DFT code (1 atoms): 4 s on 16 vCPUs (AMD EPYC).", "PBEsol single point, with a search for lower electronic states, in the DFT code, 9 runs (159 to 161 atoms): 23 to 31 s each on one H200.", "RPBE stresses of the perfect crystal, for its lattice, in the DFT code (1 atoms): 5 s on 16 vCPUs (AMD EPYC).", "RPBE single point, with a search for lower electronic states, in the DFT code, 9 runs (159 to 161 atoms): 24 to 34 s each on one H200.", "r²SCAN single point, with a search for lower electronic states, in the DFT code, 2 runs (108 to 160 atoms): 371 to 700 s each on 16 vCPUs (AMD EPYC).", "PBEsol single point, with a search for lower electronic states, in the DFT code (160 atoms): 460 s on 16 vCPUs (AMD EPYC).", "RPBE single point, with a search for lower electronic states, in the DFT code (160 atoms): 468 s on 16 vCPUs (AMD EPYC).", "r²SCAN relaxations of forms, paths and saddles in the DFT code, 6 runs (107 to 108 atoms): 161 to 546 s each on 8 vCPUs (AMD EPYC, Intel Xeon).", "PBEsol single point, with a search for lower electronic states, in the DFT code, 5 runs (107 to 108 atoms): 311 to 599 s each on 8 vCPUs (AMD EPYC, Intel Xeon).", "RPBE single point, with a search for lower electronic states, in the DFT code, 5 runs (107 to 108 atoms): 339 to 567 s each on 8 vCPUs (AMD EPYC)."]}